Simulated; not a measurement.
{"formula": "Ga7S10", "space_group": "R32", "property": "infrared spectrum", "method": {"name": "r²SCAN, from the harmonic vibrations at Γ and the Born charges", "program": "dft", "known_error": "In our tests of r²SCAN on 200 measured infrared and Raman lines of 41 crystals, half of the frequencies were within 1.6% and nine in ten within 7%, soft ones worst, but no intensity was compared with a measurement."}, "notes": ["By symmetry, the optical modes are 16A1, seen in Raman spectra alone; 17A2, seen in infrared spectra alone; and 33E, seen in both Raman and infrared spectra.", "Only a few kinds of bond are examined in naming a mode's motion, so it may also stretch others.", "The lines are at their harmonic, transverse frequencies. Stability away from Γ wasn't calculated. Intensities are areas, averaged over directions and for a mole of the formula as it's written. A relative one has the largest as 100, and is null where symmetry forbids the line. Brackets give the direction of the field that is absorbed. Only the main shares of the kinetic energy are given.", "The remaining notes are on the crystal's structure and ground state.", "The gap in r²SCAN is typically 20 to 30% too narrow, by our tests."], "values": {"infrared_active_lines": 50, "strongest_line_cm-1": 325, "its_intensity_km_per_mol": 917, "total_intensity_km_per_mol": 5015, "highest_polar_longitudinal_frequency_cm-1": 418, "lines": [{"frequency_cm-1": 61, "symmetry": "A1", "relative_intensity": null, "raman_active": true, "kinetic_energy": "Ga 62%, S 38%"}, {"frequency_cm-1": 70, "symmetry": "E (⊥ c)", "relative_intensity": 0, "raman_active": true, "kinetic_energy": "Ga 65%, S 35%"}, {"frequency_cm-1": 71, "symmetry": "A2 (∥ c)", "relative_intensity": 2, "raman_active": false, "kinetic_energy": "S 54%, Ga 46%"}, {"frequency_cm-1": 73, "symmetry": "E (⊥ c)", "relative_intensity": 1, "raman_active": true, "kinetic_energy": "Ga 64%, S 36%"}, {"frequency_cm-1": 84, "symmetry": "A2 (∥ c)", "relative_intensity": 5, "raman_active": false, "kinetic_energy": "Ga 63%, S 37%"}, {"frequency_cm-1": 85, "symmetry": "A2 (∥ c)", "relative_intensity": 0, "raman_active": false, "kinetic_energy": "S 58%, Ga 42%"}, {"frequency_cm-1": 85, "symmetry": "E (⊥ c)", "relative_intensity": 0, "raman_active": true, "kinetic_energy": "Ga 65%, S 35%"}, {"frequency_cm-1": 94, "symmetry": "A1", "relative_intensity": null, "raman_active": true, "kinetic_energy": "Ga 64%, S 36%"}, {"frequency_cm-1": 95, "symmetry": "E (⊥ c)", "relative_intensity": 0, "raman_active": true, "kinetic_energy": "Ga 76%, S 24%"}, {"frequency_cm-1": 95, "symmetry": "A2 (∥ c)", "relative_intensity": 0, "raman_active": false, "kinetic_energy": "Ga 66%, S 34%"}, {"frequency_cm-1": 100, "symmetry": "E (⊥ c)", "relative_intensity": 0, "raman_active": true, "kinetic_energy": "Ga 68%, S 32%"}, {"frequency_cm-1": 102, "symmetry": "E (⊥ c)", "relative_intensity": 0, "raman_active": true, "kinetic_energy": "Ga 68%, S 32%"}, {"frequency_cm-1": 105, "symmetry": "E (⊥ c)", "relative_intensity": 2, "raman_active": true, "kinetic_energy": "S 74%, Ga 26%"}, {"frequency_cm-1": 111, "symmetry": "A2 (∥ c)", "relative_intensity": 0, "raman_active": false, "kinetic_energy": "Ga 74%, S 26%"}, {"frequency_cm-1": 112, "symmetry": "E (⊥ c)", "relative_intensity": 1, "raman_active": true, "kinetic_energy": "Ga 68%, S 32%"}, {"frequency_cm-1": 117, "symmetry": "A1", "relative_intensity": null, "raman_active": true, "kinetic_energy": "Ga 76%, S 24%"}, {"frequency_cm-1": 118, "symmetry": "E (⊥ c)", "relative_intensity": 3, "raman_active": true, "kinetic_energy": "Ga 75%, S 25%"}, {"frequency_cm-1": 126, "symmetry": "A1", "relative_intensity": null, "raman_active": true, "kinetic_energy": "Ga 57%, S 43%"}, {"frequency_cm-1": 127, "symmetry": "E (⊥ c)", "relative_intensity": 0, "raman_active": true, "kinetic_energy": "Ga 66%, S 34%"}, {"frequency_cm-1": 135, "symmetry": "E (⊥ c)", "relative_intensity": 8, "raman_active": true, "kinetic_energy": "Ga 69%, S 31%"}, {"frequency_cm-1": 136, "symmetry": "A2 (∥ c)", "relative_intensity": 0, "raman_active": false, "kinetic_energy": "S 63%, Ga 37%"}, {"frequency_cm-1": 141, "symmetry": "E (⊥ c)", "relative_intensity": 0, "raman_active": true, "kinetic_energy": "S 69%, Ga 31%"}, {"frequency_cm-1": 148, "symmetry": "E (⊥ c)", "relative_intensity": 0, "raman_active": true, "kinetic_energy": "Ga 63%, S 37%"}, {"frequency_cm-1": 151, "symmetry": "A2 (∥ c)", "relative_intensity": 1, "raman_active": false, "kinetic_energy": "Ga 73%, S 27%"}, {"frequency_cm-1": 154, "symmetry": "E (⊥ c)", "relative_intensity": 0, "raman_active": true, "kinetic_energy": "Ga 62%, S 38%"}, {"frequency_cm-1": 158, "symmetry": "A2 (∥ c)", "relative_intensity": 2, "raman_active": false, "kinetic_energy": "S 74%, Ga 26%"}, {"frequency_cm-1": 166, "symmetry": "A1", "relative_intensity": null, "raman_active": true, "kinetic_energy": "Ga 61%, S 39%"}, {"frequency_cm-1": 178, "symmetry": "A1", "relative_intensity": null, "raman_active": true, "kinetic_energy": "Ga 64%, S 36%"}, {"frequency_cm-1": 180, "symmetry": "E (⊥ c)", "relative_intensity": 2, "raman_active": true, "kinetic_energy": "Ga 68%, S 32%"}, {"frequency_cm-1": 222, "symmetry": "A1", "relative_intensity": null, "raman_active": true, "kinetic_energy": "Ga 53%, S 47%"}, {"frequency_cm-1": 241, "symmetry": "A2 (∥ c)", "relative_intensity": 0, "raman_active": false, "kinetic_energy": "S 78%, Ga 22%"}, {"frequency_cm-1": 260, "symmetry": "E (⊥ c)", "relative_intensity": 3, "raman_active": true, "kinetic_energy": "S 72%, Ga 28%", "motion": "stretches Ga–S"}, {"frequency_cm-1": 261, "symmetry": "A1", "relative_intensity": null, "raman_active": true, "kinetic_energy": "S 61%, Ga 39%"}, {"frequency_cm-1": 270, "symmetry": "E (⊥ c)", "relative_intensity": 4, "raman_active": true, "kinetic_energy": "S 68%, Ga 32%", "motion": "stretches Ga–S"}, {"frequency_cm-1": 270, "symmetry": "A2 (∥ c)", "relative_intensity": 17, "raman_active": false, "kinetic_energy": "S 56%, Ga 44%"}, {"frequency_cm-1": 275, "symmetry": "A1", "relative_intensity": null, "raman_active": true, "kinetic_energy": "Ga 52%, S 48%", "motion": "stretches Ga–S"}, {"frequency_cm-1": 277, "symmetry": "E (⊥ c)", "relative_intensity": 24, "raman_active": true, "kinetic_energy": "S 81%, Ga 19%", "motion": "stretches Ga–S"}, {"frequency_cm-1": 285, "symmetry": "E (⊥ c)", "relative_intensity": 13, "raman_active": true, "kinetic_energy": "S 77%, Ga 23%", "motion": "stretches Ga–S"}, {"frequency_cm-1": 287, "symmetry": "A2 (∥ c)", "relative_intensity": 63, "raman_active": false, "kinetic_energy": "S 79%, Ga 21%", "motion": "stretches Ga–S"}, {"frequency_cm-1": 289, "symmetry": "A1", "relative_intensity": null, "raman_active": true, "kinetic_energy": "S 81%, Ga 19%", "motion": "stretches Ga–S"}, {"frequency_cm-1": 299, "symmetry": "E (⊥ c)", "relative_intensity": 45, "raman_active": true, "kinetic_energy": "S 84%, Ga 16%", "motion": "stretches Ga–S"}, {"frequency_cm-1": 300, "symmetry": "A2 (∥ c)", "relative_intensity": 22, "raman_active": false, "kinetic_energy": "S 80%, Ga 20%", "motion": "stretches Ga–S"}, {"frequency_cm-1": 306, "symmetry": "E (⊥ c)", "relative_intensity": 0, "raman_active": true, "kinetic_energy": "S 78%, Ga 22%", "motion": "stretches Ga–S"}, {"frequency_cm-1": 307, "symmetry": "A1", "relative_intensity": null, "raman_active": true, "kinetic_energy": "S 83%, Ga 17%", "motion": "stretches Ga–S"}, {"frequency_cm-1": 308, "symmetry": "A2 (∥ c)", "relative_intensity": 68, "raman_active": false, "kinetic_energy": "S 79%, Ga 21%", "motion": "stretches Ga–S"}, {"frequency_cm-1": 315, "symmetry": "E (⊥ c)", "relative_intensity": 17, "raman_active": true, "kinetic_energy": "S 78%, Ga 22%", "motion": "stretches Ga–S"}, {"frequency_cm-1": 320, "symmetry": "E (⊥ c)", "relative_intensity": 0, "raman_active": true, "kinetic_energy": "S 82%, Ga 18%", "motion": "stretches Ga–S"}, {"frequency_cm-1": 323, "symmetry": "A2 (∥ c)", "relative_intensity": 6, "raman_active": false, "kinetic_energy": "S 77%, Ga 23%", "motion": "stretches Ga–S"}, {"frequency_cm-1": 325, "symmetry": "E (⊥ c)", "relative_intensity": 100, "raman_active": true, "kinetic_energy": "S 84%, Ga 16%", "motion": "stretches Ga–S"}, {"frequency_cm-1": 333, "symmetry": "E (⊥ c)", "relative_intensity": 0, "raman_active": true, "kinetic_energy": "S 79%, Ga 21%", "motion": "stretches Ga–S"}, {"frequency_cm-1": 336, "symmetry": "E (⊥ c)", "relative_intensity": 28, "raman_active": true, "kinetic_energy": "S 83%, Ga 17%", "motion": "stretches Ga–S"}, {"frequency_cm-1": 340, "symmetry": "A1", "relative_intensity": null, "raman_active": true, "kinetic_energy": "S 66%, Ga 34%", "motion": "stretches Ga–S"}, {"frequency_cm-1": 342, "symmetry": "A1", "relative_intensity": null, "raman_active": true, "kinetic_energy": "S 90%", "motion": "stretches Ga–S"}, {"frequency_cm-1": 345, "symmetry": "E (⊥ c)", "relative_intensity": 0, "raman_active": true, "kinetic_energy": "S 84%, Ga 16%", "motion": "stretches Ga–S"}, {"frequency_cm-1": 349, "symmetry": "E (⊥ c)", "relative_intensity": 8, "raman_active": true, "kinetic_energy": "S 83%, Ga 17%", "motion": "stretches Ga–S"}, {"frequency_cm-1": 358, "symmetry": "E (⊥ c)", "relative_intensity": 6, "raman_active": true, "kinetic_energy": "S 80%, Ga 20%", "motion": "stretches Ga–S"}, {"frequency_cm-1": 359, "symmetry": "A2 (∥ c)", "relative_intensity": 2, "raman_active": false, "kinetic_energy": "S 86%", "motion": "stretches Ga–S"}, {"frequency_cm-1": 360, "symmetry": "A1", "relative_intensity": null, "raman_active": true, "kinetic_energy": "S 69%, Ga 31%", "motion": "stretches Ga–S"}, {"frequency_cm-1": 371, "symmetry": "E (⊥ c)", "relative_intensity": 16, "raman_active": true, "kinetic_energy": "S 65%, Ga 35%", "motion": "stretches Ga–S"}, {"frequency_cm-1": 376, "symmetry": "A1", "relative_intensity": null, "raman_active": true, "kinetic_energy": "S 77%, Ga 23%", "motion": "stretches Ga–S"}, {"frequency_cm-1": 379, "symmetry": "A2 (∥ c)", "relative_intensity": 16, "raman_active": false, "kinetic_energy": "S 75%, Ga 25%", "motion": "stretches Ga–S"}, {"frequency_cm-1": 393, "symmetry": "E (⊥ c)", "relative_intensity": 0, "raman_active": true, "kinetic_energy": "S 71%, Ga 29%", "motion": "stretches Ga–S"}, {"frequency_cm-1": 398, "symmetry": "E (⊥ c)", "relative_intensity": 12, "raman_active": true, "kinetic_energy": "S 77%, Ga 23%", "motion": "stretches Ga–S"}, {"frequency_cm-1": 400, "symmetry": "E (⊥ c)", "relative_intensity": 29, "raman_active": true, "kinetic_energy": "S 67%, Ga 33%", "motion": "stretches Ga–S"}, {"frequency_cm-1": 405, "symmetry": "A1", "relative_intensity": null, "raman_active": true, "kinetic_energy": "S 63%, Ga 37%", "motion": "stretches Ga–S"}, {"frequency_cm-1": 411, "symmetry": "A2 (∥ c)", "relative_intensity": 12, "raman_active": false, "kinetic_energy": "S 76%, Ga 24%", "motion": "stretches Ga–S"}]}, "structure": {"cell": {"a": 12.852, "c": 16.15}, "sites": [["Ga", "6c", 0, 0, 0.0759], ["Ga", "18f", 0.0073, 0.4177, 0.7498], ["Ga", "18f", 0.0781, 0.1937, 0.2732], ["S", "6c", 0, 0, 0.3257], ["S", "9d", 0.5796, 0, 0], ["S", "9e", 0.1835, 0, 0.5], ["S", "18f", 0.0322, 0.4632, 0.3889], ["S", "18f", 0.0638, 0.8754, 0.1338]], "relaxed_in": "r²SCAN", "starting_structure": "a guess, made by putting other elements into another crystal's structure, and relaxing or resizing it with learned potentials"}, "ground_state": {"method": "r²SCAN", "program": "dft", "energy_above_hull_meV_per_atom": 5, "magnetic_order": "none"}, "notes_on_the_results": {"notes": ["The Born charges, as means over directions and each element's atoms, are 2.45 for Ga and −1.71 for S. A line's dipole needn't follow from the mean Born charges, since their principal values run from 1.66 to 3.38 for Ga and from −2.88 to −0.80 for S."]}, "run_times": {"this_property": ["r²SCAN DFPT Γ-point phonons, permittivity and Born charges with their ground state (34 atoms, 3×3×3 k-mesh, further k-points of its own for the field's response): 5.0 min on 16 vCPUs (AMD EPYC)."]}}